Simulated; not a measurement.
{"formula": "Mg13Rh", "space_group": "C2/m", "property": "plasma frequency and Fermi velocity", "method": {"name": "r²SCAN", "program": "The DFT code and BoltzTraP2 26.3.1", "known_error": "In our tests on 28 metals, its plasma frequencies missed the measured ones by 13% in the median and were mostly too high, most of all in the magnets Fe and FeSn, at 1.7 and 2.6 times the measured."}, "notes": ["BoltzTraP2 interpolated the bands from 1549 irreducible k-points. The sums over the Fermi surface are at 300 K, without spin–orbit coupling. The plasma frequency is Drude's, unscreened. All electrons are taken to have one mean free path λ, which isn't calculated. Correlations that make electrons heavier are left out."], "structure": {"cell": {"a": 12.338, "b": 8.681, "c": 5.651, "beta": 101.74}, "sites": [["Mg", "2a", 0, 0, 0], ["Mg", "4i", 0.2166, 0, 0.3727], ["Mg", "4i", 0.3865, 0, 0.0811], ["Mg", "8j", 0.0763, 0.2882, 0.3164], ["Mg", "8j", 0.1716, 0.1715, 0.8046], ["Rh", "2c", 0, 0, 0.5]], "relaxed_in": "r²SCAN", "starting_structure": "a guess, made by putting other elements into another crystal's structure, and relaxing or resizing it with learned potentials"}, "values": {"plasma_frequency_eV": 4.4, "rms_fermi_velocity_1e5_m_per_s": 7.06, "resistivity_times_mean_free_path_1e-16_ohm_m2": 19.9, "lowest_plasma_frequency_eV": 4.32, "highest_plasma_frequency_eV": 4.55, "resistivity_times_mean_free_path_along_best_axis_1e-16_ohm_m2": 19.1, "resistivity_times_mean_free_path_along_worst_axis_1e-16_ohm_m2": 20.7}, "ground_state": {"method": "r²SCAN", "program": "dft", "energy_above_hull_meV_per_atom": 7, "magnetic_order": "none"}, "notes_on_the_results": {"notes": ["The plasma frequency is 4.55 eV along b, 4.34 along a and 4.32 normal to the ab plane, with a root mean square of 4.40. On their own k-mesh, these sums have 0.32 states per eV and atom at the Fermi level.", "The resistivity times λ is 19.1 × 10⁻¹⁶ Ω m² at 11° from the normal to the ab plane, 19.9 along b and 20.7 at 11° from a, with a harmonic mean of 19.9."]}, "run_times": {"this_property": ["r²SCAN single point with band energies, 7 runs (14 atoms, 180 k-points): from 11 s (bands at 76 k-points) to 44 s (bands at 1,549 k-points) on 16 vCPUs, summing to 2.5 min.", "BoltzTraP2, band interpolation and Boltzmann transport, 4 runs (14 atoms, 5 bands): from 5 s (76 irreducible k-points) to 14 s (1,549 irreducible k-points) on 4 vCPUs (AMD EPYC), summing to 33 s.", "Together these used 41 vCPU-minutes."]}}